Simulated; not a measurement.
{"material": "amorphous Si₄₉Sr₄₂Al₉ oxide", "family": "silicate, aluminate and oxynitride glasses", "design": {"Al": 9, "Mg": 0, "Sr": 42, "La": 0, "Y": 0, "Sc": 0, "Ta": 0, "Ti": 0, "nitrogen": 0}, "nominal_atomic_percent": {"Si": 19.33, "Sr": 16.57, "Al": 3.55, "O": 60.55}, "method": "One small cell of this glass, which a learned potential quenched from the melt. r²SCAN in the DFT code relaxed the atoms without spin, in a cell whose volume the potential had set, and HSE06 was run on the result. A gap lies between a cell's highest filled and lowest empty levels at Γ, so tail and defect states count. The formation energy is from the elements' crystals and O₂ and N₂ molecules, with no correction. The quench is many orders of magnitude faster than any real melt's, and the glass has no hydrogen or pores, so a deposited film may be denser or lighter. This composition may crystallise or unmix when it is really melted.", "check_against_measurements": "None of these values has been checked against measurements.", "atoms_in_the_cell": {"Al": 4, "O": 49, "Si": 15, "Sr": 13}, "shows_crystalline_order": false, "formation_energy_ev_per_atom": -3.16, "r2scan_gap_ev": 4.246, "hse06_gap_ev": 5.274, "relaxation": {"converged": true, "steps": 7, "energy_change_ev": -0.102, "largest_force_left_ev_per_angstrom": 0.015}, "structure_from_the_learned_potential": {"cubic_cell_side_angstrom": 10.632, "positions_angstrom": {"Al": [[1.924, 3.526, 7.662], [8.11, 3.075, 5.8], [6.373, 9.5, 4.647], [6.27, 3.877, 8.179]], "O": [[8.871, 4.297, 1.11], [8.359, 0.631, 2.204], [10.303, 10.383, 7.567], [8.872, 6.325, 2.738], [7.575, 6.634, 0.477], [2.955, 8.829, 2.927], [8.021, 2.422, 4.139], [0.463, 7.737, 2.296], [0.193, 2.735, 0.828], [2.634, 5.202, 7.784], [2.803, 3.132, 9.286], [6.527, 3.31, 6.52], [3.343, 0.536, 5.085], [3.427, 10.027, 7.95], [0.215, 6.125, 4.5], [0.118, 5.197, 10.121], [7.419, 7.556, 7.068], [3.819, 1.497, 0.368], [3.696, 7.487, 7.5], [4.561, 3.371, 3.178], [5.468, 8.605, 1.789], [5.362, 2.559, 8.996], [7.735, 4.011, 9.034], [0.794, 4.17, 6.268], [4.358, 5.697, 5.738], [5.009, 8.384, 4.363], [0.527, 5.066, 2.139], [7.892, 9.818, 8.44], [6.597, 4.951, 2.281], [0.746, 1.151, 5.687], [7.788, 8.624, 4.2], [8.852, 4.706, 5.631], [4.828, 3.951, 0.52], [4.107, 6.458, 2.614], [5.628, 8.671, 8.795], [6.514, 2.327, 1.876], [2.013, 2.411, 3.821], [0.821, 9.225, 4.369], [2.904, 2.666, 6.419], [3.294, 8.098, 9.954], [1.157, 10.412, 1.956], [5.271, 5.384, 8.264], [9.94, 8.318, 9.256], [9.035, 1.894, 6.691], [6.212, 9.815, 6.404], [6.184, 0.45, 3.825], [0.697, 2.195, 8.112], [10.34, 6.499, 7.004], [9.664, 0.237, 10.093]], "Si": [[7.275, 1.436, 3.082], [4.027, 5.852, 7.289], [4.151, 2.773, 10.098], [5.548, 3.672, 2.0], [10.533, 4.298, 0.776], [6.794, 8.908, 7.651], [3.975, 8.701, 8.644], [1.311, 9.091, 2.842], [4.41, 8.009, 2.847], [2.247, 1.721, 5.256], [7.959, 5.548, 1.581], [10.483, 1.336, 7.056], [10.517, 6.342, 2.919], [9.474, 9.805, 8.928], [10.363, 5.306, 5.931]], "Sr": [[6.634, 6.189, 4.988], [1.45, 1.024, 10.233], [1.311, 6.912, 9.04], [10.513, 1.565, 3.044], [5.066, 6.605, 0.202], [8.651, 6.163, 8.844], [7.982, 8.871, 1.752], [2.838, 4.75, 4.053], [3.846, 0.902, 2.665], [9.621, 8.555, 5.785], [2.919, 8.947, 5.633], [8.236, 2.147, 10.462], [4.902, 1.265, 6.902]]}}, "structure_relaxed_by_dft": {"cubic_cell_side_angstrom": 10.632, "positions_angstrom": {"Al": [[1.933, 3.536, 7.669], [8.096, 3.095, 5.801], [6.35, 9.503, 4.645], [6.26, 3.887, 8.197]], "O": [[8.883, 4.293, 1.098], [8.375, 0.619, 2.244], [10.323, 10.426, 7.546], [8.893, 6.329, 2.698], [7.579, 6.646, 0.471], [2.944, 8.84, 2.957], [8.004, 2.435, 4.141], [0.509, 7.695, 2.296], [0.214, 2.716, 0.825], [2.589, 5.223, 7.791], [2.837, 3.128, 9.276], [6.523, 3.33, 6.533], [3.359, 0.542, 5.096], [3.408, 10.028, 7.992], [0.233, 6.092, 4.472], [0.128, 5.174, 10.102], [7.384, 7.534, 7.056], [3.817, 1.482, 0.379], [3.693, 7.492, 7.516], [4.604, 3.384, 3.192], [5.456, 8.586, 1.816], [5.391, 2.532, 9.017], [7.719, 4.052, 9.049], [0.788, 4.149, 6.243], [4.32, 5.698, 5.75], [4.988, 8.38, 4.388], [0.544, 5.039, 2.121], [7.906, 9.815, 8.359], [6.611, 4.952, 2.254], [0.778, 1.181, 5.676], [7.767, 8.622, 4.212], [8.847, 4.726, 5.636], [4.845, 3.935, 0.528], [4.076, 6.459, 2.643], [5.631, 8.684, 8.796], [6.534, 2.32, 1.864], [2.048, 2.398, 3.805], [0.784, 9.186, 4.391], [2.921, 2.69, 6.411], [3.315, 8.094, 9.987], [1.116, 10.373, 1.962], [5.228, 5.362, 8.267], [9.977, 8.354, 9.15], [9.059, 1.937, 6.669], [6.182, 9.812, 6.396], [6.19, 0.445, 3.805], [0.71, 2.219, 8.119], [10.358, 6.512, 6.97], [9.627, 0.255, 10.063]], "Si": [[7.284, 1.438, 3.086], [3.994, 5.853, 7.303], [4.169, 2.748, 10.101], [5.573, 3.663, 1.997], [10.545, 4.279, 0.761], [6.769, 8.899, 7.628], [3.977, 8.697, 8.666], [1.298, 9.069, 2.87], [4.393, 8.008, 2.877], [2.279, 1.738, 5.252], [7.972, 5.548, 1.555], [10.506, 1.375, 7.034], [10.532, 6.313, 2.903], [9.475, 9.84, 8.885], [10.372, 5.298, 5.913]], "Sr": [[6.572, 6.176, 5.022], [1.473, 0.998, 10.204], [1.316, 6.934, 9.063], [10.518, 1.56, 3.055], [5.057, 6.593, 0.242], [8.668, 6.172, 8.836], [7.962, 8.88, 1.775], [2.851, 4.728, 4.068], [3.851, 0.889, 2.668], [9.568, 8.567, 5.836], [2.878, 8.967, 5.681], [8.219, 2.168, 10.43], [4.901, 1.265, 6.926]]}}, "run_times": ["a learned potential's quench at 7 K/ps in LAMMPS, 4 melts to a run, 4 runs (398 atoms): 3,507 to 3,582 s each on 4 vCPUs (AMD EPYC).", "a learned potential's quench of 6 small cells in LAMMPS (79 atoms): 247 s on 4 vCPUs (AMD EPYC).", "r²SCAN relaxation, 6 runs (79 to 81 atoms): 28 to 71 s each on 16 vCPUs (AMD EPYC, Intel Xeon).", "r²SCAN single point, 6 runs (79 to 81 atoms): 12 to 20 s each on 16 vCPUs (Intel Xeon).", "HSE06 single point, 6 runs (79 to 81 atoms): 19 to 35 s each on 16 vCPUs (AMD EPYC, Intel Xeon)."]}